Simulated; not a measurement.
{"property": "energy of slip along a plane", "host": "GaSb", "host_structure": "zinc-blende", "slip": "slip by 1/2[1 -1 0] on (1 1 1), in the glide set", "series": ["The slip by 1/2[1 -1 0] on (1 1 1), in the glide set in zinc-blende crystals", "Slip in zinc-blende GaSb"], "definition": "It's the generalised stacking-fault energy: the excess over the perfect crystal, for each unit of area, as the crystal above a plane slips on that below. Its highest value is the unstable fault energy, and isn't a dislocation's Peierls barrier. On the straight path the atoms and the cell relax only along the normal. Its second half mirrors its first. On the free path they also relax sideways, at right angles to the vector. No atom relaxes along the vector, and the plane keeps its smallest cell, so a lower route may exist.", "method": "r²SCAN, with plane waves and PAW, in a leaning periodic cell of 12 atoms with no vacuum, and one slip plane in its 21 Å. The learned potential PET-MAD mapped 165 shifts, up to 1.5 Å to either side of the straight path. Its lowest route gave the free path's starts. The plane waves faded out smoothly about a cutoff of 360 eV, with Gaussian smearing of 0.05 eV, and energies are taken to zero width. It was relaxed on 6×6×1 k-points, and its energy is on 11×11×1. The DFT code's search for lower electronic states ran on each final structure, and included magnetic ones. HSE06, PBEsol and LDA repeated the highest points as single points on r²SCAN's structures, at 300, 300 and 300 eV. The structures were scaled by 0.997 for PBEsol and 0.986 for LDA, which brings the pure host to that functional's own volume. HSE06 took the coarser mesh, and its energies add r²SCAN's change from that to the finer one. There is no spin–orbit coupling, and no vibration or temperature. Neighbours are listed out to 3.24 Å, or to 1.22 times the nearest one's distance if that is more.", "known_errors": "The energy of slip hasn't been checked against measurements. Cells half as long again moved six curves' tops by 0.3% on average. A search on a wider grid, with about four times the points, found no lower unbroken path for any of 20 curves drawn at random.", "doubts": ["Some of these results are doubtful; see the notes after them."], "geometry_r2SCAN": {"vector_in_the_printed_cells_ang": [2.168, -3.755, 0.0], "its_length_ang": 4.336, "gap_between_the_atomic_planes_ang": 0.885}, "straight_path": {"highest_energy_mJ_per_m2": {"r2SCAN": 2714, "HSE06": 2820, "PBEsol": 2534, "LDA": 2666}, "agreement": "The methods agree on the sign. They span 286, or 11% of their mean size.", "its_share_of_the_vector": 0.48, "steepest_slope_r2SCAN_GPa": 25.63, "curve_r2SCAN": {"share_of_the_vector": [0.062, 0.125, 0.188, 0.25, 0.312, 0.375, 0.438, 0.48, 0.5], "energy_mJ_per_m2": [259, 892, 1544, 2035, 2371, 2580, 2684, 2714, 2701], "restoring_stress_GPa": [18.35, 25.59, 21.2, 14.19, 9.4, 5.3, 2.38, 0.8, 0.0], "expansion_along_the_normal_ang": [0.05, 0.2, 0.48, 0.77, 0.95, 1.06, 1.14, 1.16, 1.16], "gap_on_the_mesh_eV": [0.4, 0.05, 0.0, 0.0, 0.0, 0.0, 0.0, 0.0, 0.0], "shortest_distance_across_the_plane_ang": ["Sb–Ga 2.47", "Sb–Ga 2.37", "Sb–Ga 2.34", "Sb–Ga 2.36", "Sb–Ga 2.37", "Sb–Ga 2.39", "Sb–Ga 2.40", "Sb–Ga 2.40", "Sb–Ga 2.40"]}, "at_the_highest_point_r2SCAN": {"on_the_coarser_mesh_mJ_per_m2": 2662, "nearest_inequivalent_atoms": [{"element": "Sb", "height_ang": -4.56, "neighbours_ang": "3 Ga at 2.652, 1 Ga at 2.665", "bader_charge_e": -0.34}, {"element": "Ga", "height_ang": -3.69, "neighbours_ang": "3 Sb at 2.652, 1 Sb at 2.665", "bader_charge_e": 0.38}, {"element": "Sb", "height_ang": -1.02, "neighbours_ang": "1 Ga at 2.401, 1 Ga at 2.665", "bader_charge_e": -0.3}, {"element": "Ga", "height_ang": 1.02, "neighbours_ang": "1 Sb at 2.401, 1 Sb at 2.636", "bader_charge_e": 0.24}, {"element": "Sb", "height_ang": 3.66, "neighbours_ang": "1 Ga at 2.636, 3 Ga at 2.655", "bader_charge_e": -0.34}, {"element": "Ga", "height_ang": 4.54, "neighbours_ang": "1 Sb at 2.650, 3 Sb at 2.655", "bader_charge_e": 0.36}], "cell_ang": [[4.336, 0.0, 0.0], [2.168, 3.755, 0.0], [1.041, -1.803, 22.402]], "atoms_ang": ["Ga 2.168 1.252 0.440", "Sb 2.168 1.252 3.101", "Ga 4.336 2.504 3.987", "Sb 4.336 2.504 6.653", "Ga 4.336 0.000 7.526", "Sb 4.336 0.000 10.192", "Ga 3.209 -0.551 12.239", "Sb 3.209 -0.551 14.874", "Ga 5.377 0.701 15.758", "Sb 5.377 0.701 18.408", "Ga 3.209 1.953 19.300", "Sb 3.209 1.953 21.956"]}}, "free_path": {"highest_energy_mJ_per_m2": {"r2SCAN": 1114, "HSE06": 1137, "PBEsol": 1056, "LDA": 1111}, "agreement": "The methods agree on the sign. They span 81, or 7% of their mean size.", "its_share_of_the_vector": 0.25, "curve_r2SCAN": {"share_of_the_vector": [0.062, 0.125, 0.188, 0.25, 0.312, 0.375, 0.438, 0.5, 0.562, 0.625, 0.688, 0.75, 0.812, 0.875, 0.938], "energy_mJ_per_m2": [239, 692, 1009, 1114, 1026, 724, 282, 46.6, 282, 724, 1026, 1114, 1009, 692, 239], "restoring_stress_GPa": [15.61, 15.16, 7.82, 0.37, -7.29, -14.79, -15.25, 0.0, 15.25, 14.8, 7.29, -0.37, -7.82, -15.16, -15.61], "expansion_along_the_normal_ang": [0.05, 0.15, 0.26, 0.32, 0.25, 0.16, 0.08, 0.03, 0.08, 0.16, 0.25, 0.32, 0.26, 0.15, 0.05], "move_to_the_side_ang": [-0.09, -0.29, -0.49, -0.66, -0.82, -1.0, -1.17, -1.24, -1.17, -1.0, -0.82, -0.66, -0.49, -0.29, -0.09], "gap_on_the_mesh_eV": [0.39, 0.12, 0.0, 0.0, 0.0, 0.06, 0.32, 0.67, 0.32, 0.06, 0.0, 0.0, 0.0, 0.12, 0.39], "shortest_distance_across_the_plane_ang": ["Sb–Ga 2.50", "Sb–Ga 2.47", "Sb–Ga 2.49", "Sb–Ga 2.52", "Sb–Ga 2.49", "Sb–Ga 2.47", "Sb–Ga 2.51", "Sb–Ga 2.66", "Sb–Ga 2.51", "Sb–Ga 2.47", "Sb–Ga 2.49", "Sb–Ga 2.52", "Sb–Ga 2.49", "Sb–Ga 2.47", "Sb–Ga 2.50"]}, "at_the_highest_point_r2SCAN": {"on_the_coarser_mesh_mJ_per_m2": 1114, "nearest_inequivalent_atoms": [{"element": "Sb", "height_ang": -4.15, "neighbours_ang": "1 Ga at 2.648, 2 Ga at 2.655, 1 Ga at 2.660", "bader_charge_e": -0.36}, {"element": "Ga", "height_ang": -3.28, "neighbours_ang": "1 Sb at 2.633, 1 Sb at 2.648, 2 Sb at 2.655", "bader_charge_e": 0.4}, {"element": "Sb", "height_ang": -0.64, "neighbours_ang": "2 Ga at 2.521, 1 Ga at 2.633", "bader_charge_e": -0.43}, {"element": "Ga", "height_ang": 0.64, "neighbours_ang": "2 Sb at 2.521, 1 Sb at 2.624", "bader_charge_e": 0.38}, {"element": "Sb", "height_ang": 3.27, "neighbours_ang": "1 Ga at 2.624, 3 Ga at 2.655", "bader_charge_e": -0.36}, {"element": "Ga", "height_ang": 4.15, "neighbours_ang": "4 Sb at 2.654", "bader_charge_e": 0.38}], "cell_ang": [[4.336, 0.0, 0.0], [2.168, 3.755, 0.0], [-0.027, -1.268, 21.568]], "atoms_ang": ["Ga 2.197 1.268 0.361", "Sb 2.202 1.271 3.018", "Ga 4.369 2.523 3.902", "Sb 4.364 2.519 6.562", "Ga 4.360 0.013 7.438", "Sb 4.320 -0.010 10.071", "Ga 2.152 -0.009 11.357", "Sb 2.156 -0.007 13.981", "Ga 4.321 1.243 14.863", "Sb 4.332 1.250 17.516", "Ga 2.164 2.501 18.395", "Sb 2.170 2.505 21.048"]}}, "perfect_crystal_r2SCAN": {"space_group": "F-43m (216)", "unstrained_cell_to_which_the_indices_refer": {"a_ang": 6.132, "b_ang": 6.132, "c_ang": 6.132, "alpha": 90.0, "beta": 90.0, "gamma": 90.0}, "bulk_modulus_at_fixed_shape_and_sites_GPa": 54, "unstrained_gap_eV": 0.42, "atoms": [{"element": "Ga", "neighbours_ang": "4 Sb at 2.655", "bader_charge_e": 0.38}, {"element": "Sb", "neighbours_ang": "4 Ga at 2.655", "bader_charge_e": -0.38}]}, "notes_on_the_results": {"doubts": ["In HSE06 the DFT code warned of gap_may_close. That is a numerical caution on a cell with little or no gap, and not a finding."]}, "run_times": ["r²SCAN relaxation of the perfect crystal, in the DFT code (2 atoms): 9 s on 8 vCPUs (AMD EPYC).", "a search of paths of slip on the learned potential PET-MAD (8 atoms): 30 s on 16 vCPUs (AMD EPYC).", "r²SCAN single points of the perfect crystal, in the DFT code (12 atoms): 61 s on 8 vCPUs (Intel Xeon).", "r²SCAN relaxations and single points along a slip, in the DFT code, 4 runs (12 atoms): 92 to 743 s each on 16 vCPUs (AMD EPYC, Intel Xeon, Intel Xeon 6975P-C).", "HSE06 single points on r²SCAN's structures, in the DFT code (12 atoms): 211 s on 16 vCPUs (AMD EPYC).", "PBEsol search for the perfect crystal's volume, in the DFT code (2 atoms): 5 s on 8 vCPUs (AMD EPYC).", "PBEsol single points on r²SCAN's structures, in the DFT code (12 atoms): 82 s on 16 vCPUs (Intel Xeon).", "LDA search for the perfect crystal's volume, in the DFT code (2 atoms): 4 s on 8 vCPUs (AMD EPYC).", "LDA single points on r²SCAN's structures, in the DFT code (12 atoms): 47 s on 16 vCPUs (Intel Xeon 6975P-C)."]}